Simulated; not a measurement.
{"material": "Fm-3m LaSe(100) on Amm2 BaTiO₃(100)", "family": "metals on semiconductors and insulators", "design": {"substrate": "BaTiO3 Amm2", "film": "LaSe", "fit": 1}, "method": "One abrupt interface between two stoichiometric slabs in vacuum, at 0 K, with the film strained to the substrate. Indices are on the axes of each space group's standard setting. Each crystal was relaxed beforehand in r²SCAN+rVV10 in VASP. The learned potential PET-MAD ranked its faces and endings, and with D3 chose the arrangement, and but for magnetic metals and some other magnets set the film's thinning and inner displacements and each slab's far face, which DFT holds as they are. r²SCAN+rVV10 in our DFT code (PAW, 480 eV, dipole correction) relaxed up to 6 Å on each side of the interface, and the same atoms of each slab alone, for up to three pairs of endings. The values are those of the pair with the highest work of separation less the cost of its two cuts, which is the potential's less what the bare slabs gain in DFT. Band edges are those of the unstrained bulk crystals in HSE06, plus any spin–orbit shift from r²SCAN in VASP, lined up by the atoms' potentials in each slab's middle, and followed to the interface along any field there.", "check_against_measurements": {"summary": "The barriers were compared with published measurements on 249 pairs, whatever face was measured and with a pair's two barriers related by its measured gap, and were 0.45 eV off for electrons and 0.53 for holes (root mean square), with the largest misses on wide gaps. Their differences between two substrates under one metal beat predicting none, though for electrons only narrowly without the gaps of over 5 eV, but those between two metals on one substrate didn't: they were 0.44 eV off against 0.38, though 70% of those measured at 0.2 eV or more had the right sign. The works were compared with those of 62 pairs, mostly from liquid drops on ceramics or glass and then raised by 28% (the median by which the solid metals' calculated surface energies exceed their liquids' measured surface tensions), and were 0.76 J/m² too high on average, most of all on nitrides, SiC and diamond, and their differences were worse than predicting none (1.04 against 0.54 J/m²). The dipole is unchecked. Where two metals' barriers were calculated to differ by 0.65 eV or more, the measured difference was typically a third of that, so a ranking of metals is the calculation's, and may not hold in real contacts. The 25 electron barriers that were calculated at 0.6 eV or less, with 1.5 eV or more for holes, were 0.5 eV too low on average. About a fifth of the library was added after this comparison: most of its magnets, ordered alloys and semimetals, every crystal of over 24 atoms, and those with Pr, Nd or a noble gas. Eleven electron barriers with those metals, seven of them Cr's, were then 0.77 eV off, or 0.43 without Cr on BN, which was 2.2 eV too low. Three more were stopped unfinished.", "properties": {"electron barrier": {"bar": "missed, with an error in a change of substrate of 0.63 eV, against a bar of 0.40 and 1.31 for predicting no change", "least_change_taken_as_resolved": "0.65 eV"}, "hole barrier": {"bar": "missed, with an error in a change of substrate of 0.80 eV, against a bar of 0.40 and 1.71 for predicting no change", "least_change_taken_as_resolved": "0.8 eV"}}, "failed": {"a barrier's change between two metals on one substrate": "an error of 0.44 eV, against a bar of 0.40 and 0.38 for predicting no change", "work of separation": "an error in a change of 1.04 J/m², against a bar of 0.45 and 0.54 for predicting no change"}}, "known_limit": "Against measurements of liquid metals on crystals with a gap, this method's works of separation did worse than predicting no change. They are those of ideal, clean faces, and can be many times the measured ones, above all on diamond, SiC and nitrides.", "warnings": ["Nothing tests how far the two crystals would react in time, or whether this interface could be grown. Other faces, endings or oxygen contents can give very different values."], "caution": "Some of these results are doubtful; see the notes after them.", "substrate": {"formula": "BaTiO3", "space_group": "Amm2", "lattice_lengths_A": [3.972, 5.668, 5.683], "face": "(100)", "cells_in_the_ending": 1, "outer_planes_before_relaxing": "TiO₂, BaO at 2.0 Å", "on_the_relaxed_bare_face": "each element's outermost atom lies at a depth of 0.0 Å for O, 0.1 Å for Ti and 1.9 Å for Ba", "hse06_gap_eV": 3.52, "r2scan_rvv10_gap_without_spin_orbit_coupling_eV": 2.44, "spin_orbit_coupling_included": true, "bare_ionisation_energy_eV": 7.51, "bare_electron_affinity_eV": 4.0}, "film": {"formula": "LaSe", "space_group": "Fm-3m", "lattice_lengths_A": [6.083, 6.083, 6.083], "face": "(100)", "cells_in_the_ending": 1, "outer_planes_before_relaxing": "LaSe, LaSe at 3.0 Å", "on_the_relaxed_bare_face": "each element's outermost atom lies at a depth of 0.0 Å for Se and 0.3 Å for La", "note": "The lattice lengths are the unstrained crystal's, and the bare levels the strained film's.", "bare_work_function_eV": 2.26}, "fit": "4 cells of LaSe(100) on 5 of BaTiO₃(100), with [01-1] along [031], in 80.5 Å² and 157 atoms; the film is strained by +4.5% and +4.2% in the plane and −1.4% along its normal", "values": {"electron_barrier_eV": 0.17, "hole_barrier_eV": 3.34, "work_of_separation_J_per_m2": 2.16, "shortest_distance_across_A": 2.45, "interface_dipole_eV": -1.9}, "standard_errors": {"electron_barrier_eV": 0.2, "hole_barrier_eV": 0.2, "interface_dipole_eV": 0.2}, "definitions": {"electron_barrier_eV": "The substrate's conduction edge less the Fermi level.", "hole_barrier_eV": "The Fermi level less the substrate's valence edge.", "work_of_separation_J_per_m2": "The energy to part the interface into two relaxed slabs, with the film still strained.", "shortest_distance_across_A": "The shortest distance between an atom of the substrate and one of the film.", "interface_dipole_eV": "How far joining raises the film's levels against the substrate's, from where a common vacuum level puts them.", "standard_errors": "Rough allowances for tied endings, a field in a slab, charge in r²SCAN's bands or a semimetal's gap on the k-mesh. They aren't statistical, and leave out the method's own error."}, "search": ["the learned potential PET-MAD, with D3's dispersion, relaxed 32 placings of 2 pairs of endings, and has a work of separation of 2.22 J/m² for this one", "BaTiO₃ ends, before relaxing and in one cell of its face, in TiO₂, BaO at 2.0 Å", "LaSe ends, before relaxing and in one cell of its face, in LaSe, LaSe at 3.0 Å"], "other_endings": [], "bonding": "shortest distance across 2.45 Å (La–O, the film's atom first); contacts within 1.17 times their covalent radii and 0.7 Å of both atoms' shortest: La–O 19.9 per nm² at 2.45–2.58 Å, Se–Ti 5.0 per nm² at 2.91–3.05 Å", "structure": {"cell_A": [[-8.016, 4.013, 0.0], [-4.035, -8.027, 0.0], [0.0, 0.0, 43.2]], "symbols": "Ba O Ti O O Ba O Ti O O Ba O Ti O O Ba O Ti O O Ba O Ti O O Ba O Ti O O Ba O Ti O O Ba O Ti O O Ba O Ti O O Ba O Ti O O Ba O Ti O O Ba O Ti O O Ba O Ti O O Ba O Ti O O Ba O Ti O O Ba O Ti O O Ba O Ti O O Ba O Ti O O Ba O Ti O O Ba O Ti O O Ba O Ti O O Ba O Ti O O Ba O Ti O O Ba O Ti O O Ba O Ti O O La Se La Se La Se La Se La Se La Se La Se La Se La Se La Se La Se La Se La Se La Se La Se La Se", "substrate_atoms": 125, "positions_from_the_learned_potential_A": [[-8.03, -4.02, 6.87], [-5.97, -1.95, 6.82], [-6.05, -2.04, 8.71], [-5.99, -3.95, 8.73], [-7.97, -1.97, 8.73], [-8.03, -4.01, 10.77], [-5.97, -1.95, 10.76], [-6.07, -2.05, 12.73], [-5.98, -3.93, 12.73], [-7.95, -1.96, 12.73], [-8.03, -4.01, 14.71], [-5.97, -1.95, 14.71], [-6.07, -2.05, 16.7], [-5.98, -3.93, 16.7], [-7.95, -1.96, 16.7], [-8.03, -4.01, 18.68], [-5.97, -1.95, 18.68], [-6.01, -1.99, 20.59], [-5.99, -3.97, 20.71], [-7.98, -1.98, 20.71], [-8.0, -3.99, 22.63], [-5.96, -1.94, 22.71], [-6.04, -2.02, 24.54], [-5.9, -3.94, 24.73], [-7.97, -1.9, 24.75], [-8.02, -0.0, 6.87], [-5.96, 2.06, 6.82], [-6.04, 1.97, 8.71], [-5.98, 0.07, 8.73], [-7.96, 2.05, 8.73], [-8.02, 0.0, 10.77], [-5.96, 2.06, 10.76], [-6.06, 1.97, 12.73], [-5.97, 0.08, 12.73], [-7.94, 2.06, 12.73], [-8.02, 0.01, 14.71], [-5.96, 2.06, 14.71], [-6.06, 1.97, 16.7], [-5.97, 0.08, 16.7], [-7.94, 2.06, 16.7], [-8.02, 0.01, 18.68], [-5.96, 2.06, 18.68], [-6.0, 2.03, 20.6], [-5.98, 0.04, 20.69], [-7.98, 2.05, 20.7], [-8.0, 0.04, 22.58], [-6.0, 2.01, 22.73], [-5.94, 2.08, 24.58], [-5.99, 0.03, 24.88], [-8.01, 2.02, 24.87], [-4.02, -4.02, 6.87], [-1.96, -1.95, 6.82], [-2.04, -2.04, 8.71], [-9.99, 0.07, 8.73], [-3.95, -1.97, 8.73], [-4.02, -4.01, 10.77], [-1.96, -1.95, 10.76], [-2.05, -2.05, 12.73], [-9.98, 0.08, 12.73], [-3.94, -1.96, 12.73], [-4.02, -4.01, 14.71], [-1.96, -1.95, 14.71], [-2.05, -2.05, 16.7], [-9.98, 0.08, 16.7], [-3.94, -1.96, 16.7], [-4.02, -4.01, 18.68], [-1.96, -1.95, 18.68], [-2.0, -1.98, 20.59], [-9.99, 0.05, 20.7], [-3.97, -1.98, 20.69], [-3.98, -4.0, 22.57], [-1.98, -1.97, 22.74], [-1.99, -1.95, 24.57], [-10.01, 0.04, 24.85], [-3.99, -1.94, 24.84], [-4.01, -0.0, 6.87], [-5.98, -5.96, 6.82], [-6.06, -6.05, 8.71], [-1.97, 0.07, 8.73], [-7.98, -5.98, 8.73], [-4.01, 0.0, 10.77], [-5.98, -5.96, 10.76], [-6.08, -6.06, 12.73], [-1.96, 0.08, 12.73], [-7.96, -5.97, 12.73], [-4.01, 0.01, 14.71], [-5.98, -5.97, 14.71], [-6.08, -6.06, 16.7], [-1.96, 0.08, 16.7], [-7.96, -5.97, 16.7], [-4.01, 0.01, 18.68], [-5.98, -5.97, 18.68], [-6.02, -5.99, 20.61], [-1.97, 0.04, 20.7], [-8.0, -5.98, 20.71], [-3.98, 0.04, 22.57], [-5.98, -5.98, 22.73], [-6.03, -5.93, 24.6], [-1.95, 0.04, 24.84], [-3.98, 1.96, 24.72], [-8.01, 4.01, 6.87], [-9.98, -1.95, 6.82], [-10.07, -2.04, 8.71], [-10.0, -3.95, 8.73], [-3.96, -5.98, 8.73], [-12.04, -4.01, 10.77], [-9.98, -1.95, 10.76], [-10.08, -2.05, 12.73], [-10.0, -3.93, 12.73], [-3.95, -5.97, 12.73], [-12.05, -4.01, 14.71], [-9.98, -1.95, 14.71], [-10.08, -2.05, 16.7], [-10.0, -3.93, 16.7], [-3.95, -5.97, 16.7], [-12.05, -4.01, 18.68], [-9.98, -1.95, 18.68], [-10.02, -1.99, 20.61], [-10.0, -3.97, 20.71], [-3.97, -5.99, 20.7], [-12.02, -3.97, 22.6], [-10.0, -1.97, 22.74], [-9.96, -2.07, 24.6], [-10.1, -4.01, 24.73], [-3.97, -5.99, 24.84], [-4.64, -5.52, 36.11], [-7.62, 3.51, 36.38], [-7.63, 3.51, 33.29], [-4.64, -5.52, 33.25], [-4.6, -5.53, 30.24], [-7.71, 3.58, 30.28], [-11.98, -3.99, 26.46], [-9.96, -2.08, 27.52], [-8.65, -3.52, 36.11], [-3.61, 1.5, 36.38], [-3.62, 1.5, 33.29], [-8.65, -3.52, 33.25], [-8.77, -3.63, 30.05], [-3.61, 1.43, 30.35], [-3.97, 0.14, 26.35], [-5.96, -5.88, 27.48], [-2.62, -1.51, 36.11], [-9.64, -0.51, 36.38], [-9.64, -0.5, 33.29], [-2.62, -1.51, 33.25], [-2.64, -1.53, 30.36], [-9.53, -0.44, 30.37], [-8.03, 0.0, 26.33], [-2.07, -1.96, 27.49], [-6.63, 0.5, 36.11], [-5.63, -2.51, 36.38], [-5.63, -2.51, 33.29], [-6.63, 0.5, 33.25], [-6.56, 0.55, 30.33], [-5.66, -2.54, 30.12], [-4.0, -3.99, 26.31], [-6.01, 1.94, 27.62]], "relaxed_positions_A": [[-8.03, -4.02, 6.87], [-5.97, -1.95, 6.82], [-6.05, -2.04, 8.71], [-5.99, -3.95, 8.73], [-7.97, -1.97, 8.73], [-8.03, -4.01, 10.77], [-5.97, -1.95, 10.76], [-6.07, -2.05, 12.73], [-5.98, -3.93, 12.73], [-7.95, -1.96, 12.73], [-8.03, -4.01, 14.71], [-5.97, -1.95, 14.71], [-6.07, -2.05, 16.7], [-5.98, -3.93, 16.7], [-7.95, -1.96, 16.7], [-8.03, -4.01, 18.68], [-5.97, -1.95, 18.68], [-6.01, -1.99, 20.61], [-5.99, -3.98, 20.72], [-7.99, -1.98, 20.71], [-8.0, -3.99, 22.67], [-5.94, -1.94, 22.71], [-6.04, -2.02, 24.56], [-5.91, -3.96, 24.75], [-7.97, -1.92, 24.75], [-8.02, -0.0, 6.87], [-5.96, 2.06, 6.82], [-6.04, 1.97, 8.71], [-5.98, 0.07, 8.73], [-7.96, 2.05, 8.73], [-8.02, 0.0, 10.77], [-5.96, 2.06, 10.76], [-6.06, 1.97, 12.73], [-5.97, 0.08, 12.73], [-7.94, 2.06, 12.73], [-8.02, 0.01, 14.71], [-5.96, 2.06, 14.71], [-6.06, 1.97, 16.7], [-5.97, 0.08, 16.7], [-7.94, 2.06, 16.7], [-8.02, 0.01, 18.68], [-5.96, 2.06, 18.68], [-5.99, 2.03, 20.61], [-5.98, 0.04, 20.69], [-7.98, 2.05, 20.7], [-7.99, 0.03, 22.57], [-6.01, 2.01, 22.76], [-5.94, 2.06, 24.59], [-6.0, 0.02, 24.85], [-7.99, 2.01, 24.91], [-4.02, -4.02, 6.87], [-1.96, -1.95, 6.82], [-2.04, -2.04, 8.71], [-9.99, 0.07, 8.73], [-3.95, -1.97, 8.73], [-4.02, -4.01, 10.77], [-1.96, -1.95, 10.76], [-2.05, -2.05, 12.73], [-9.98, 0.08, 12.73], [-3.94, -1.96, 12.73], [-4.02, -4.01, 14.71], [-1.96, -1.95, 14.71], [-2.05, -2.05, 16.7], [-9.98, 0.08, 16.7], [-3.94, -1.96, 16.7], [-4.02, -4.01, 18.68], [-1.96, -1.95, 18.68], [-1.99, -1.98, 20.59], [-9.99, 0.04, 20.71], [-3.96, -1.98, 20.69], [-3.98, -3.99, 22.57], [-1.97, -1.98, 22.78], [-1.98, -1.96, 24.6], [-10.02, 0.03, 24.9], [-3.97, -1.94, 24.83], [-4.01, -0.0, 6.87], [-5.98, -5.96, 6.82], [-6.06, -6.05, 8.71], [-1.97, 0.07, 8.73], [-7.98, -5.98, 8.73], [-4.01, 0.0, 10.77], [-5.98, -5.96, 10.76], [-6.08, -6.06, 12.73], [-1.96, 0.08, 12.73], [-7.96, -5.97, 12.73], [-4.01, 0.01, 14.71], [-5.98, -5.97, 14.71], [-6.08, -6.06, 16.7], [-1.96, 0.08, 16.7], [-7.96, -5.97, 16.7], [-4.01, 0.01, 18.68], [-5.98, -5.97, 18.68], [-6.01, -5.99, 20.62], [-1.97, 0.03, 20.7], [-8.0, -5.98, 20.72], [-3.99, 0.03, 22.57], [-5.98, -6.01, 22.77], [-6.02, -5.94, 24.62], [-1.93, 0.02, 24.89], [-3.99, 1.96, 24.74], [-8.01, 4.01, 6.87], [-9.98, -1.95, 6.82], [-10.07, -2.04, 8.71], [-10.0, -3.95, 8.73], [-3.96, -5.98, 8.73], [-12.04, -4.01, 10.77], [-9.98, -1.95, 10.76], [-10.08, -2.05, 12.73], [-10.0, -3.93, 12.73], [-3.95, -5.97, 12.73], [-12.05, -4.01, 14.71], [-9.98, -1.95, 14.71], [-10.08, -2.05, 16.7], [-10.0, -3.93, 16.7], [-3.95, -5.97, 16.7], [-12.05, -4.01, 18.68], [-9.98, -1.95, 18.68], [-10.01, -1.99, 20.61], [-10.0, -3.97, 20.72], [-3.98, -5.99, 20.7], [-12.01, -3.97, 22.59], [-10.01, -1.96, 22.77], [-9.98, -2.06, 24.62], [-10.11, -4.01, 24.74], [-3.98, -6.0, 24.87], [-4.68, -5.44, 36.22], [-7.66, 3.59, 36.49], [-7.66, 3.59, 33.4], [-4.67, -5.44, 33.37], [-4.69, -5.5, 30.34], [-7.71, 3.62, 30.37], [-11.96, -4.0, 26.48], [-9.96, -2.06, 27.53], [-8.68, -3.43, 36.22], [-3.65, 1.58, 36.49], [-3.65, 1.59, 33.4], [-8.68, -3.43, 33.37], [-8.77, -3.42, 30.22], [-3.66, 1.55, 30.46], [-3.97, 0.12, 26.35], [-5.94, -5.92, 27.53], [-2.66, -1.43, 36.22], [-9.67, -0.42, 36.49], [-9.68, -0.42, 33.4], [-2.66, -1.43, 33.37], [-2.65, -1.46, 30.43], [-9.61, -0.37, 30.47], [-8.01, -0.05, 26.34], [-2.07, -1.97, 27.56], [-6.67, 0.58, 36.22], [-5.67, -2.43, 36.49], [-5.67, -2.43, 33.4], [-6.67, 0.58, 33.37], [-6.6, 0.65, 30.4], [-5.67, -2.46, 30.26], [-4.03, -3.98, 26.35], [-6.05, 1.87, 27.64]], "largest_force_eV_per_A": 0.029}, "notes_on_the_results": {"warnings": ["The Fermi level has reached r²SCAN's own conduction band, whose carriers hold it back, so the barriers are less sure. The edges are read just behind the relaxed atoms.", "The joined cell has rearranged, moving an atom of Se in LaSe by 3.7 Å, and another search could end elsewhere."]}, "run_times": ["structure search with the learned potential PET-MAD and D3 (157 atoms): 448 s on 16 vCPUs (AMD EPYC).", "r²SCAN+rVV10 potentials and edges of a bulk crystal in our DFT code (5 atoms): 17 s on 16 vCPUs (Intel Xeon).", "HSE06 band edges of a bulk crystal in our DFT code (5 atoms): 19 s on 16 vCPUs (Intel Xeon).", "r²SCAN+rVV10 relaxation of a slab in our DFT code, 3 runs (32 to 157 atoms): 26 to 664 s each on 16 vCPUs (AMD EPYC, Intel Xeon).", "r²SCAN+rVV10 single point of a slab in our DFT code, 3 runs (32 to 157 atoms): 26 to 522 s each on 16 vCPUs (Intel Xeon)."]}